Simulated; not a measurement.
{"property": "how strain changes a point defect's energies", "host": "In0.5Ga0.5As ordered in (001) planes", "formula": "InGaAs2", "defect": "Ni on a site of Ga", "symbol": "Ni_Ga", "method": "Plane-wave PAW DFT, in a supercell of 256 sites with one k-point away from Γ, Gaussian smearing of 0.01 eV and no symmetry, at 0 K and without vibrations, dispersion or spin–orbit coupling. Each charge starts from its own lowest site, structure and spin, which a search of many sites, rebonded shapes and random moves had found in r²SCAN and HSE06, without strain. HSE06 relaxed the atoms to 0.005 eV/Å without strain, and to 0.01 at each strain of the series. DD-r²SCAN and r²SCAN each moved the atoms again, without strain. Each method has its own lattice and elastic constants, and its cutoff's middle is 390 eV in HSE06, 570 eV in DD-r²SCAN and 570 eV in r²SCAN. DD-r²SCAN is a dielectric-dependent global hybrid on r²SCAN, whose 8.0% of exact exchange is the inverse of r²SCAN's optical permittivity. Each relaxed cell was searched for lower electronic states, with an open shell's net spin held. A strained one starts from the unstrained structure and magnetic order, so another form may come lower under strain. Dipoles come from the stress less the perfect supercell's, averaged over the defect's own symmetry. Charged formation energies have Kumagai and Oba's correction, with r²SCAN's static permittivity and its slope in the strain. Their dipoles take the band edge's own slope, in place of the program's estimated offset.", "known_error": "Against measurements, and as a share of their mean size, HSE06 missed the volumes of 12 dopants in Si, Ge, GaAs and diamond by 20% on average, the pressure shifts of 16 levels in Si, Ge, GaAs and InP by 19%, and the traceless dipoles of 6 defects in Si and diamond by 26%, with every clear sign right. Most of those levels' shifts are largely the band's own. No other host was checked, and so no oxide or nitride.", "definitions": "Strain and stress are positive in tension. The conventional cell's a lies along x and its b in the plane of x and y, and tensors are listed as xx, yy, zz, yz, xz and xy. The elastic dipole is minus the formation energy's slope in the strain, with the atoms' chemical potentials fixed. The relaxation volume is that energy's slope in the pressure, where 1 Å³ is 6.24 meV/GPa. It's the crystal's change of volume at a fixed number of sites. An atom's listed neighbours are only its nearest, and may leave out bonds that are over about a tenth longer. This ordered cell's [1 0 0] is zinc blende's [1 1 0]. A charged defect's values depend on where its electrons go, and have the Fermi level tied to the valence band's top unless they name the conduction band. Where a strain splits either edge, dipoles and slopes take its mean, while the series takes the highest valence state and the lowest conduction one. Under biaxial strain the crystal is a film on the named plane with a free face, and under uniaxial stress a bar along the named direction with free sides, both by linear elasticity. Slopes are for the printed orientation under each equivalent plane or direction. The series takes at each sign the one that lowers the energy most, as if the defect could turn. The values hold only for the printed form and its copies under the host's symmetry. Any form on an unlike site or along an unlike bond wasn't strained, though it can lie close in energy and have slopes of the other sign.", "notes": [], "host_crystal": {"space_group": "P-4m2", "a_b_c_Å": {"HSE06": [4.16, 4.16, 5.926], "DD-r²SCAN": [4.145, 4.145, 5.91], "r²SCAN": [4.153, 4.153, 5.922]}, "volume_per_atom_Å3": {"HSE06": 25.64, "DD-r²SCAN": 25.38, "r²SCAN": 25.54}, "bulk_modulus_GPa": {"HSE06": 64, "DD-r²SCAN": 66, "r²SCAN": 64}, "elastic_constants_in_HSE06_GPa": {"C11": 119, "C12": 24, "C13": 47, "C33": 100, "C44": 47, "C66": 25}, "band_gap_eV": {"HSE06": 0.61, "DD-r²SCAN": 0.67, "r²SCAN": 0.3}, "gap_under_pressure_meV_per_GPa": {"HSE06": 103.9, "DD-r²SCAN": 99.6, "r²SCAN": 96.0}, "dipole_to_add_per_unit_charge_for_the_conduction_band_in_HSE06_eV": [5.9, 5.9, 8.3, 0.0, 0.0, 0.0]}, "states": [{"charge": -1, "net_spin_μB": 2, "structure_in_HSE06": {"point_group_within_0.04_Å": "mm2", "in_words": "One Ni has 4 As at 2.42 to 2.46 Å, and lies 0.15 Å from a site of Ga, which in the perfect crystal has 4 neighbours at a mean 2.49 Å. The largest moments, in μB, are 1.51 on Ni.", "nearest_atoms_Å": ["Ni 0.00 0.00 0.00", "As 0.00 2.13 1.14", "As 0.00 -2.13 1.14", "As -1.99 0.00 -1.44", "As 1.99 0.00 -1.44"]}, "Bader_charges_and_volumes_in_HSE06": "Ni +0.53 e and 16.0 Å³; the perfect host's As -0.83 e and 31.3 Å³; the perfect host's Ga +0.83 e and 17.1 Å³; the perfect host's In +0.84 e and 22.9 Å³", "elastic_dipole_eV": {"HSE06": [-4.1, 0.0, -1.8, 0.0, 0.0, 0.0], "DD-r²SCAN": [-4.7, -0.3, -2.2, 0.0, 0.0, 0.0], "r²SCAN": [-5.5, -0.7, -2.8, 0.0, 0.0, 0.0]}, "relaxation_volume_Å3": {"HSE06": -4.9, "DD-r²SCAN": -5.8, "r²SCAN": -7.5}, "relaxation_volume_with_the_Fermi_level_at_the_conduction_band_Å3": {"HSE06": -21.6, "DD-r²SCAN": -21.7, "r²SCAN": -22.9}, "slopes_of_the_formation_energy": {"meV_per_%_of_biaxial_strain": {"(0 0 1)": {"HSE06": 24, "DD-r²SCAN": 29, "r²SCAN": 36}}, "meV_per_%_of_strain_under_uniaxial_stress": {"[1 0 0]": {"HSE06": 33, "DD-r²SCAN": 37, "r²SCAN": 42}, "[0 1 0]": {"HSE06": -9, "DD-r²SCAN": -8, "r²SCAN": -7}}}}], "agreement_of_the_methods": "Each of the defect's volumes and slopes has 3 methods. Of the 5 that aren't close to zero, they agree on every sign, and their range is a median 22% of the largest size.", "series_in_HSE06": {"hydrostatic_pressure": {"volume_change_%": [-1.5, 0.0, 1.5], "pressure_GPa": [1.0, 0.0, -0.92], "band_gap_eV": [0.708, 0.608, 0.509], "charge_-1": {"change_in_formation_energy_meV": [-31, 0, 28], "mean_distance_from_Ni_to_its_4_nearest_As_Å": [2.423, 2.439, 2.455]}}, "biaxial_strain_on_(0 0 1)": {"strain_%": [-2.0, -1.0, 0.0, 1.0, 2.0], "stress_GPa": [-2.12, -1.02, 0.0, 0.96, 1.85], "volume_change_per_unit_strain": 1.05, "band_gap_eV": [0.675, 0.645, 0.608, 0.566, 0.484], "rise_of_the_valence_top_beyond_its_mean_slope_meV": [7, 2, 0, 1, 41], "what_spin–orbit_coupling_would_add_to_that_rise_meV": [1, 0, 0, 0, -10], "charge_-1": {"change_in_formation_energy_meV": [-60, -27, 0, 22, 5], "mean_distance_from_Ni_to_its_4_nearest_As_Å": [2.416, 2.427, 2.439, 2.451, 2.464]}}, "uniaxial_stress_along_[1 0 0]_unless_another_is_named": {"strain_%": [-1.0, 0.0, 1.0], "stress_GPa": [-0.99, 0.0, 0.95], "volume_change_per_unit_strain": 0.52, "band_gap_eV": [0.587, 0.608, 0.552], "rise_of_the_valence_top_beyond_its_mean_slope_meV": [39, 0, 36], "what_spin–orbit_coupling_would_add_to_that_rise_meV": [-29, 0, -25], "charge_-1": {"direction": ["[1 0 0]", null, "[0 1 0]"], "change_in_formation_energy_meV": [-73, 0, -44], "mean_distance_from_Ni_to_its_4_nearest_As_Å": [2.433, 2.439, 2.445]}}}, "run_times": ["HSE06 relaxation and search for lower states of the perfect supercell, in the DFT code (256 atoms): 104 s on one H200.", "HSE06 relaxation and search for lower states, in the DFT code (256 atoms): 185 s on one H100.", "HSE06 relaxations and searches for lower states under strain of the perfect supercell, in the DFT code, 4 runs (256 atoms): 194 to 353 s each on one H200.", "HSE06 relaxations and searches for lower states under strain, in the DFT code (256 atoms): 1,226 s on one H100.", "DD-r²SCAN relaxation and search for lower states of the perfect supercell, in the DFT code (256 atoms): 181 s on one H200.", "DD-r²SCAN relaxation and search for lower states, in the DFT code (256 atoms): 331 s on one H100.", "r²SCAN relaxation and search for lower states of the perfect supercell, in the DFT code (256 atoms): 407 s on 32 vCPUs (AMD EPYC).", "r²SCAN relaxation and search for lower states, in the DFT code (256 atoms): 1,762 s on 32 vCPUs (AMD EPYC 9755)."]}